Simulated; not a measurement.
{"title": "F dissolved in CuAl₂, between its sites and at its vacancies", "series": ["F in intermetallic compounds, at vacancies", "F in intermetallic compounds, between the sites", "Light impurities in CuAl₂, at Al vacancies", "Light impurities in CuAl₂, at Cu vacancies", "Light impurities in CuAl₂, between the sites"], "method": "Plane-wave PAW DFT in VASP 6.6.1, in a neutral periodic cell of the ideal crystal, of fixed size, with no spin–orbit coupling. The supercells have no spin, though PBEsol tested the guest's main structures for a moment. The learned potentials PET-MAD-S 1.6 and PET-OMat-S 1.0 proposed structures and shaped the optimiser's steps, and give none of the values. r²SCAN relaxed them with quicker settings: a coarse 2×2×2 k-mesh, a smearing of 0.2 eV, a cutoff of 400 eV, and softer PAW datasets, some with fewer semicore shells. Those also gave the guest's force constants, by central differences with the host held still. Its final energies are single points at 500 eV, with the recommended or harder datasets, on a 5×5×5 mesh in the coarse mesh's density (Harris's energy), extrapolated from a smearing of 0.1 eV to none. For those each structure was given any symmetry that it had within 0.1 Å, and stretched to those datasets' lattice, which was relaxed at 800 eV. r²SCAN+rVV10, PBEsol and RPBE gave single points at those structures on the coarse mesh, stretched to each one's own lattice (for r²SCAN+rVV10 only to first order, by the pressure), and take r²SCAN's correction for the mesh and its force constants. Each relaxed its own gases and elements.", "search": "Each potential relaxed the guest from starts all over the crystal and within 2.8 Å of each vacancy, and shook the lowest forms. Forms with a neighbour of another element in the vacancy, and the guest at that neighbour's site, were also sought. r²SCAN screened the unlike low ones by single points, and relaxed the likeliest. A lower form can be missed, and the guest meets no other defect or guest. Twenty random cases were searched again, harder and from another seed but with the same potentials. They gave no lower interstitial, and one trap that was 0.04 eV lower. ", "definitions": "A solution energy is that of putting one guest atom in the crystal, in the lowest form found, and is positive where that costs energy. It's static unless it has the zero-point energies, of the guest and the gas alone. At a vacancy the guest may take the empty site or lie beside it, and the removed atom joins its own pure element (face-centred cubic Al; face-centred cubic Cu), so those energies are lower in a crystal that is poor in that element, and the sites are not for one equilibrium. A binding energy is that gained when an interstitial guest meets a vacancy that is already there. A solubility is the guests per host atom in equilibrium with 1 bar of each named gas, for an ideal gas and guests that don't meet. Above about −2 it only says how far the guest's activity must fall for the solution to be dilute, and any compound that the guest forms with the host would cap it. Values at a temperature count the guest's own harmonic vibrations and its equivalent places, but not the host's vibrations, expansion, melting or changes of phase, which can be worth a decade or two. A relaxation volume is the defect's swelling of the crystal at a fixed shape: the rise in the cell's pressure times its volume, over the bulk modulus for an even scaling of the perfect crystal. A free crystal's can differ much where the crystal is anisotropic or its atoms shift under pressure, and a small one even in sign. The strain energy is roughly what the even swelling would release, and hasn't been taken off.", "known_errors": "We found no sound measurement for this sort of guest and host, so these values are unchecked. In tests, a still finer mesh moved solution and binding energies by up to 0.07 eV (6%) in eight cases, harder datasets at 600 eV by up to 0.04 eV (1%) in six, and a self-consistent density moved five solution energies by up to 0.03 eV (1%). Seventeen metals' vacancies were within 3% of a second program's. The fine mesh's own correction can be 0.6 eV (20 to 60%), so the other methods, which borrow it, aren't wholly independent. The cell's size wasn't tested. Relaxation volumes come from the coarse mesh, and were up to 12% off for five interstitials, and probably about 20% for copper's vacancy, though one doubtful test gave 50%.", "host": {"name": "CuAl₂", "structure": "the θ phase", "space_group": "I4/mcm (140)", "r²SCAN lattice constants, Å": [5.994, 5.994, 4.793], "r²SCAN bulk modulus, under a uniform stretch with no relaxation, GPa": 113, "supercell": "96 sites, about 12 Å or more from their images", "formation energy, eV per atom": {"r²SCAN": -0.16, "r²SCAN+rVV10": -0.15, "PBEsol": -0.17, "RPBE": -0.15}, "r²SCAN mean Bader charges, e": {"Cu": -2.06, "Al": 1.03}}, "forms": {"as an interstitial": {"solution energy, eV": {"from F₂ gas": {"static": {"r²SCAN": -3.17, "r²SCAN+rVV10": -3.22, "PBEsol": -2.88, "RPBE": -2.66}, "with zero-point energies": {"r²SCAN": -3.14, "r²SCAN+rVV10": -3.19, "PBEsol": -2.85, "RPBE": -2.63}}, "from HF, leaving H₂": {"static": {"r²SCAN": -0.34, "r²SCAN+rVV10": -0.4, "PBEsol": -0.08, "RPBE": 0.03}, "with zero-point energies": {"r²SCAN": -0.4, "r²SCAN+rVV10": -0.46, "PBEsol": -0.13, "RPBE": -0.02}}}, "agreement": "r²SCAN, r²SCAN+rVV10, PBEsol and RPBE put the static solution energy from F₂ gas from -3.22 to -2.66 eV, a spread of 18% of r²SCAN's value.", "log₁₀ of the solubility in this form": {"under F₂": {"100 °C": {"r²SCAN": 37.9, "r²SCAN+rVV10": 38.6, "PBEsol": 33.9, "RPBE": 31.0}, "400 °C": {"r²SCAN": 19.0, "r²SCAN+rVV10": 19.4, "PBEsol": 16.8, "RPBE": 15.2}, "800 °C": {"r²SCAN": 10.3, "r²SCAN+rVV10": 10.5, "PBEsol": 8.9, "RPBE": 7.9}}, "under HF and H₂": {"100 °C": {"r²SCAN": 0.5, "r²SCAN+rVV10": 1.2, "PBEsol": -3.2, "RPBE": -4.7}, "400 °C": {"r²SCAN": -1.9, "r²SCAN+rVV10": -1.5, "PBEsol": -3.9, "RPBE": -4.8}, "800 °C": {"r²SCAN": -2.9, "r²SCAN+rVV10": -2.7, "PBEsol": -4.2, "RPBE": -4.7}}}, "r²SCAN's lowest form": {"form": "The guest lies 1.35 Å from the nearest site, which is one of Al.", "guest's nearest atoms' distances, Å": {"Al": [1.77, 1.77]}, "guest's Bader charge, e": -1.02, "guest's Bader volume, Å³": 10.7, "quanta of the guest's vibrations, meV": [22, 26, 71], "relaxation volume, Å³": 11.6, "strain energy of the fixed cell, eV": 0.03, "atoms around the guest (x y z from it, Å)": "Al -1.25 -1.25 0.00; Al 1.25 1.25 0.00; Al 0.98 -0.98 2.51; Al -0.98 0.98 2.51; Al -0.98 0.98 -2.51; Al 0.98 -0.98 -2.51; Al 2.08 -2.08 0.00; Al -2.08 2.08 0.00; Cu 3.00 -0.02 -1.21; Cu -3.00 0.02 -1.21; Cu -0.02 3.00 -1.21; Cu 0.02 -3.00 -1.21; Cu 3.00 -0.02 1.21; Cu -3.00 0.02 1.21; Cu -0.02 3.00 1.21; Cu 0.02 -3.00 1.21"}}, "at the Al vacancy": {"lone vacancy's formation energy, eV": {"r²SCAN": 1.35, "r²SCAN+rVV10": 1.43, "PBEsol": 1.52, "RPBE": 1.31}, "solution energy, with the making of the vacancy, eV": {"from F₂ gas": {"static": {"r²SCAN": -2.52, "r²SCAN+rVV10": -2.49, "PBEsol": -1.98, "RPBE": -1.99}, "with zero-point energies": {"r²SCAN": -2.5, "r²SCAN+rVV10": -2.47, "PBEsol": -1.96, "RPBE": -1.97}}, "from HF, leaving H₂": {"static": {"r²SCAN": 0.3, "r²SCAN+rVV10": 0.33, "PBEsol": 0.82, "RPBE": 0.71}, "with zero-point energies": {"r²SCAN": 0.24, "r²SCAN+rVV10": 0.27, "PBEsol": 0.76, "RPBE": 0.65}}}, "binding energy, eV": {"static": {"r²SCAN": 0.7, "r²SCAN+rVV10": 0.69, "PBEsol": 0.62, "RPBE": 0.63}, "with zero-point energies": {"r²SCAN": 0.71, "r²SCAN+rVV10": 0.7, "PBEsol": 0.63, "RPBE": 0.64}}, "agreement": "r²SCAN, r²SCAN+rVV10, PBEsol and RPBE put the static binding energy from 0.62 to 0.70 eV, a spread of 11% of r²SCAN's value.", "log₁₀ of the vacancies per host atom that would trap half of the guests": {"100 °C": {"r²SCAN": -10.3, "r²SCAN+rVV10": -10.2, "PBEsol": -9.3, "RPBE": -9.4}, "400 °C": {"r²SCAN": -6.1, "r²SCAN+rVV10": -6.0, "PBEsol": -5.5, "RPBE": -5.6}, "800 °C": {"r²SCAN": -4.1, "r²SCAN+rVV10": -4.1, "PBEsol": -3.7, "RPBE": -3.8}}, "in r²SCAN": {"form": "The guest lies 1.56 Å from the nearest site, which is one of Al. Site with no atom of its own within 0.7 Å: Al (2.0 Å from the guest).", "guest's nearest atoms' distances, Å": {"Al": [1.83, 1.83]}, "guest's Bader charge, e": -1.0, "guest's Bader volume, Å³": 12.5, "quanta of the guest's vibrations, meV": [24, 29, 55], "relaxation volume, Å³": 5.8, "strain energy of the fixed cell, eV": 0.01, "atoms around the guest (x y z from it, Å)": "Al -1.25 -1.09 -0.77; Al 1.09 1.25 -0.77; Al -1.34 1.34 1.69; Al 2.02 -2.02 -0.74; Cu 3.00 0.12 0.43; Cu -0.12 -3.00 0.43; Cu -3.11 0.10 0.44; Cu -0.10 3.11 0.44; Al -2.20 2.20 -0.81; Al 2.00 2.18 1.67; Al -2.18 -2.00 1.67; Al 0.87 -0.87 -3.19; Cu 2.90 0.07 -1.95; Cu -0.07 -2.90 -1.95"}}, "at the Cu vacancy": {"lone vacancy's formation energy, eV": {"r²SCAN": 1.16, "r²SCAN+rVV10": 1.17, "PBEsol": 1.15, "RPBE": 1.02}, "solution energy, with the making of the vacancy, eV": {"from F₂ gas": {"static": {"r²SCAN": -1.94, "r²SCAN+rVV10": -1.98, "PBEsol": -1.66, "RPBE": -1.58}, "with zero-point energies": {"r²SCAN": -1.91, "r²SCAN+rVV10": -1.95, "PBEsol": -1.64, "RPBE": -1.55}}, "from HF, leaving H₂": {"static": {"r²SCAN": 0.89, "r²SCAN+rVV10": 0.84, "PBEsol": 1.14, "RPBE": 1.12}, "with zero-point energies": {"r²SCAN": 0.83, "r²SCAN+rVV10": 0.79, "PBEsol": 1.08, "RPBE": 1.07}}}, "binding energy, eV": {"static": {"r²SCAN": -0.07, "r²SCAN+rVV10": -0.08, "PBEsol": -0.06, "RPBE": -0.07}, "with zero-point energies": {"r²SCAN": -0.07, "r²SCAN+rVV10": -0.07, "PBEsol": -0.06, "RPBE": -0.07}}, "agreement": "r²SCAN, r²SCAN+rVV10, PBEsol and RPBE put the static binding energy from -0.08 to -0.06 eV, a spread of 29% of r²SCAN's value.", "note": "The guest is hardly bound, or repelled, at the places tried near that vacancy, and one further off may bind it more.", "in r²SCAN": {"form": "The guest lies 1.34 Å from the nearest site, which is one of Al. Site with no atom of its own within 0.7 Å: Cu (3.2 Å from the guest).", "guest's nearest atoms' distances, Å": {"Al": [1.77, 1.78]}, "guest's Bader charge, e": -1.03, "guest's Bader volume, Å³": 10.8, "quanta of the guest's vibrations, meV": [21, 25, 69], "relaxation volume, Å³": 6.1, "strain energy of the fixed cell, eV": 0.01, "atoms around the guest (x y z from it, Å)": "Al 1.25 1.25 0.02; Al -1.20 -1.31 -0.03; Al -0.98 0.98 -2.50; Al 0.99 -1.00 2.50; Al 0.99 -1.00 -2.51; Al -0.96 0.98 2.53; Al -2.07 2.08 0.01; Al 2.06 -2.11 0.01; Cu -2.98 0.01 -1.20; Cu 2.98 -0.03 -1.20; Cu -2.97 0.01 1.22; Cu 0.03 -3.01 1.18; Cu -0.01 3.01 -1.20; Cu -0.02 3.00 1.23; Cu 3.01 -0.01 1.23"}}}, "run_times": ["a perfect crystal, relaxed in r²SCAN in VASP, 4 runs (1 to 6 atoms): 50 to 1,471 s each on 32 vCPUs (AMD EPYC, Intel Xeon).", "a perfect crystal, relaxed in PBEsol in VASP, 3 runs (1 to 6 atoms): 27 to 657 s each on 32 vCPUs (AMD EPYC).", "a perfect crystal, relaxed in RPBE in VASP, 3 runs (1 to 6 atoms): 27 to 984 s each on 32 vCPUs (AMD EPYC, Intel Xeon).", "a perfect crystal, relaxed in r²SCAN+rVV10 in VASP, 3 runs (1 to 6 atoms): 52 to 1,586 s each on 32 vCPUs (AMD EPYC, Intel Xeon).", "a reference gas, relaxed in r²SCAN in VASP, with its vibrations, 3 runs (2 atoms): 197 to 355 s each on 16 vCPUs (AMD EPYC, Intel Xeon).", "a reference gas, relaxed in PBEsol in VASP, with its vibrations, 3 runs (2 atoms): 142 to 195 s each on 16 vCPUs (AMD EPYC, Intel Xeon).", "a reference gas, relaxed in RPBE in VASP, with its vibrations, 3 runs (2 atoms): 90 to 153 s each on 16 vCPUs (AMD EPYC).", "a reference gas, relaxed in r²SCAN+rVV10 in VASP, with its vibrations, 3 runs (2 atoms): 550 to 829 s each on 16 vCPUs (AMD EPYC).", "single points in r²SCAN and r²SCAN+rVV10 in VASP, with Bader charges by critic2, and r²SCAN's levels on the fine mesh, 8 runs (95 to 97 atoms): 1,627 to 4,452 s each on 32 vCPUs (AMD EPYC, Intel Xeon).", "a PBEsol single point in VASP, on the coarse mesh, 8 runs (95 to 97 atoms): 329 to 564 s each on 16 vCPUs (AMD EPYC, Intel Xeon).", "a RPBE single point in VASP, on the coarse mesh, 8 runs (95 to 97 atoms): 450 to 706 s each on 16 vCPUs (AMD EPYC, Intel Xeon).", "a search for forms and paths with the learned potential PET-MAD-S 1.6, which only proposes structures (97 atoms): 537 s on 8 vCPUs (AMD EPYC).", "a search for forms and paths with the learned potential PET-OMat-S 1.0, which only proposes structures (97 atoms): 279 s on 8 vCPUs (AMD EPYC).", "the choice of the next runs, with any further paths from the learned potential PET-MAD-S 1.6, 3 runs: 2 s each on 4 vCPUs (AMD EPYC).", "a r²SCAN single point in VASP, to screen a proposed structure, 23 runs (95 to 97 atoms): 299 to 870 s each on 16 vCPUs (AMD EPYC, Intel Xeon).", "a r²SCAN relaxation in VASP, with the guest's force constants, 6 runs (96 to 97 atoms): 1,084 to 2,609 s each on 32 vCPUs (AMD EPYC).", "a r²SCAN search for a saddle in VASP, with the guest's force constants and a descent to its ends, 2 runs (97 atoms): 3,280 to 5,215 s each on 32 vCPUs (AMD EPYC).", "PBEsol single points in VASP, with and without spin, 4 runs (96 to 97 atoms): 630 to 901 s each on 16 vCPUs (AMD EPYC, Intel Xeon).", "a search for single sites' forms with the learned potential PET-MAD-S 1.6, which only proposes structures, 2 runs (95 atoms): 163 to 310 s each on 4 vCPUs (AMD EPYC).", "a search for single sites' forms with the learned potential PET-OMat-S 1.0, which only proposes structures, 2 runs (95 atoms): 153 to 224 s each on 4 vCPUs (AMD EPYC).", "a r²SCAN relaxation in VASP, 2 runs (95 atoms): 719 to 794 s each on 32 vCPUs (AMD EPYC, Intel Xeon).", "a search for the guest's forms at a vacancy with the learned potential PET-MAD-S 1.6, which only proposes structures, 4 runs (96 atoms): 100 to 199 s each on 8 vCPUs (AMD EPYC, Intel Xeon).", "a search for the guest's forms at a vacancy with the learned potential PET-OMat-S 1.0, which only proposes structures, 2 runs (96 atoms): 110 to 162 s each on 8 vCPUs (AMD EPYC)."]}